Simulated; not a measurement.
{"film": "amorphous In–Hf oxide (In:Hf = 5:1)", "defect": "one H in an oxygen vacancy", "series": "Single H atoms in oxygen vacancies in amorphous In–Hf oxide (In:Hf = 5:1), from site to site", "method": "Plane-wave PAW DFT in our DFT code, at the one k-point (¼, ¼, ¼) and at the film's own fixed lattice. r²SCAN found the structures, with the middle of a smooth cutoff at 330 eV in the searches and then at 540 eV. HSE06, DD-PBE0 and HISS are single points at those structures, at 510 eV. DD-PBE0 has 1/ε∞ = 0.243 of exact exchange, by the film's calculated ε∞, and HISS is a double range-separated hybrid. An even number of electrons was relaxed without spin, and then tested for a lower magnetic state in r²SCAN, but in the hybrids only at saddles with a narrow gap. \"HSE06, relaxed\" is no single point, but has each structure converged again in HSE06. At each charge DFT relaxed starting structures about the site, and for a full shell that stayed there a learned potential proposed more. The lowest form at the site was taken, which needn't be the lowest in the cell. Where hops were searched, it then settled, step by step, into any lower minimum that it reaches with its electrons kept, either over less than 0.2 eV or, if that minimum is no hop away, by a way no higher than its lowest hop. Values are for the settled form unless they say otherwise. Only forms with the H on metal were searched, and a hydroxyl beside trapped electrons may lie lower, as one did by 1.1 eV in r²SCAN in a cell of amorphous SnO₂. Further electrons count as the defect's if a metal within 4.2 Å of the H has a good share of them, so their trap may be a new bond beside it. Some starts at −1 moved metals, an O or the H by 1 to 3 Å to make room for one, and how fast such a form arises is unknown. The learned potential followed up only the first round of those starts, and only where that gave a new or lower form. A hop moves an O or H by over 1.5 Å to another site, or changes what an H is bonded to. It keeps any trapped electrons at every minimum and saddle on its way, and in r²SCAN has a barrier back of at least 0.15 eV. Its barrier is r²SCAN's highest saddle over the start, with no zero-point energy or correction for images. Where it has several, those within 0.1 eV of that one were tested too, and some lower ones, as where its prefactor is large. Its rate adds the waiting time over any of them that lengthens the wait by a quarter or more in some method. An untested one may still be the slowest. A rate is along that one way, and counts no time in any minimum but the start. A hop's end may fall further. A single hop may be undone, so these aren't the activation energies of diffusion. Climbing-image nudged elastic bands (NEBs) ran towards the likeliest neighbouring minima. A saddle was sought at each hump, and any that converged was relaxed down both sides, until saddles, or NEBs with no hump, joined the two ends, or a few rounds had run. The lowest hops found are given, with each sort of end in turn. Rates are from harmonic transition-state theory with quantum modes and no thermal expansion, times Skodje and Truhlar's tunnelling factor for a parabolic barrier. A prefactor is one saddle's rate divided by exp(−barrier/kT), so it includes the zero-point energy, which the barrier leaves out. Every method's rate has r²SCAN's prefactor, in which any other mode within 15 cm⁻¹ of zero counts as 15. The modes are the whole cell's, at the lower cutoff. Structures and charges are r²SCAN's. A metal counts as bonded to O and to H within 2.65 and 2.45 Å for In and 2.75 and 2.45 Å for Hf. A bond to O is broken or made if it passes that by 0.15 Å on both sides. Coordinates are in Å from the O, the vacant site, the H or the middle of two H.", "film's_making": "The film is modelled by 6 cubic and periodic cells of 155 atoms, with no surface and no hydrogen of their own. They're fully oxidised (In at +3, Hf at +4), so no cation dopes them, and they have no carriers. A learned potential cooled each from a melt, at 30 K/ps from 1,900 to 700 K, at no pressure. Its cations began mixed at random, and cells so small can't show whether they would separate. 5 more of this film's cells were dropped for beginning to crystallise. r²SCAN relaxed the cells to zero pressure, though a cube keeps a shear stress, mostly of 1 to 2 GPa, and aged them: it put a vacancy (neutral, and +2) or a proton at each O, or a hydride beside each metal atom, relaxed, undid that and relaxed again, and kept forms that were over 0.04 eV lower with no O–O or metal–metal bond. A wider search can still find lower ones. A sputtered or ALD film isn't made so, and its structure may differ.", "known_errors": "A random sample of defects was repeated, across some tens of amorphous oxides of In or Sn with various other cations. At the same structures, 55 r²SCAN barriers differed in VASP by 0.04 eV (root mean square; 5% of their mean). Against the RPA at the same structures, 227 barriers differed by 14% of their mean in r²SCAN, 8% in HSE06, 7% in DD-PBE0 and 18% in HISS (root mean squares). On average r²SCAN's were 7% lower, and HISS's 7% higher. The following tests are of the same methods in amorphous In–Ga–Zn oxides, and not in this film. At 34 sites r²SCAN's search was repeated with twice the effort and another seed. Of their 50 lowest barriers, 37 stayed within 0.05 eV. The rest moved by a median of 24%, and three several-fold, mostly as the defect began in another form. At the full cutoff and with opposite finite differences, 12 hops' r²SCAN prefactors moved by 0.08 of a decade (root mean square; 20%), but the harmonic approximation itself wasn't tested. Converged again in cells eight times as large, in r²SCAN at the lower cutoff, 61 barriers moved by 0.10 eV (root mean square; 12% of their mean), and most where the defect rearranges the film widely. Nine more had saddles whose filled level lay over r²SCAN's conduction edge or within 0.3 eV of it, and at least four of those ionised. Even with their electrons kept at the defect, the nine fell by 25% on average (17% in HSE06 at those structures), and two by over 75%.", "lab_check": "Nothing that this method gives for defects in this film has been checked against measurements. Against six measured amorphous oxides with Sn or Mg, HSE06's gaps were on average 31% too narrow, and HISS's and DD-PBE0's 12 and 15% off (root mean squares). What follows is of the same method in oxides of In, Ga and Zn alone. We found no measured barrier or rate that is known to be this defect's, so these values are unchecked. Models of films' anneals and transistors' drift that were built on like calculations have missed their tests against measurements.", "cell": {"atoms": "In50 Hf10 O95", "side_Å": 12.74, "film's_density_g/cm³": 7.47}, "site": "cell 4, site 87 (In3), an O that was chosen at random, apart from its cell's others", "charges": [{"charge": "+1", "start": {"vacant_O_site_in_the_perfect_film": {"its_metals_(and_how_many_O_each_has)": "In at 2.00 Å (4 O), In at 2.10 Å (6 O), In at 2.23 Å (5 O)", "Bader_charge_e": -1.27, "electron's_potential_energy_over_the_mean_at_O_eV": 0.0}, "hydrogen_is": "H on metal", "hydrogen": [{"nearest_O_Å": 2.398, "its_metals": "In at 1.70 Å (3 O)", "Bader_charge_e": -0.29}]}, "search": "62 relaxations at neighbouring places, 36 NEBs and 51 saddles", "hops": [{"hop": "the O about the H rearrange", "saddles_on_the_way": 1, "H_moves_Å": [1.5], "film's_change": {"furthest_move": "O by 1.58 Å", "move_over_0.5_Å": "1 O and 1 In", "bonds_broken": "1 In–O", "bonds_made": "1 In–O"}, "saddle": {"its_unstable_mode_moves_most": "O", "hydrogen": [{"nearest_O_Å": 2.582, "its_metals": "In at 1.75 Å (3 O), In at 2.38 Å (6 O)", "Bader_charge_e": -0.35}], "moving_O's_metals": "In at 2.07 Å (3 O), In at 2.10 Å (5 O), In at 2.61 Å (6 O)", "atoms_within_3.5_Å_of_the_moving_O_xyz": "O 0.00 0.00 0.00; In 1.76 0.18 -1.08; In -0.88 0.04 1.91; In 0.66 -2.52 -0.06; In -2.14 1.42 -0.70; O -0.68 -2.04 1.74; O -2.38 -0.48 -1.41; H 2.61 -1.24 -0.52; O 0.83 0.35 -2.91; O -2.13 1.71 1.36; O 0.40 1.41 2.80; O 0.07 -2.43 -2.07; O 2.43 2.07 -0.62; In -1.02 -0.79 -3.00; O -0.98 2.84 -1.68", "imaginary_wavenumber_cm⁻¹": 160}, "end": {"hydrogen_is": "H on metal", "hydrogen": [{"nearest_O_Å": 2.754, "its_metals": "In at 1.76 Å (3 O), In at 2.08 Å (5 O)", "Bader_charge_e": -0.38}]}, "end_over_the_start_eV": {"r²SCAN": 0.0, "HSE06": 0.02, "DD-PBE0": 0.02, "HISS": 0.02, "HSE06, relaxed": 0.03}, "barrier_eV": {"r²SCAN": 0.35, "HSE06": 0.4, "DD-PBE0": 0.4, "HISS": 0.45, "HSE06, relaxed": 0.4}, "barrier's_range_across_methods": {"eV": 0.1, "percent_of_their_mean": 25}, "zero-point_change_eV": -0.01, "rates": {"100 °C": {"prefactor_THz": 1.5, "log10_of_the_rate_per_second": {"r²SCAN": 7.5, "HSE06": 6.8, "DD-PBE0": 6.8, "HISS": 6.2, "HSE06, relaxed": 6.7}, "range_in_decades": 1.3, "H's_rate_over_D's": 1.1}, "250 °C": {"prefactor_THz": 1.4, "log10_of_the_rate_per_second": {"r²SCAN": 8.8, "HSE06": 8.3, "DD-PBE0": 8.3, "HISS": 7.8, "HSE06, relaxed": 8.3}, "range_in_decades": 0.9, "H's_rate_over_D's": 1.0}, "400 °C": {"prefactor_THz": 1.3, "log10_of_the_rate_per_second": {"r²SCAN": 9.5, "HSE06": 9.2, "DD-PBE0": 9.2, "HISS": 8.8, "HSE06, relaxed": 9.1}, "range_in_decades": 0.7, "H's_rate_over_D's": 1.0}}}, {"hop": "from H on metal to a hydroxyl", "saddles_on_the_way": 1, "H_moves_Å": [1.09], "film's_change": {"furthest_move": "O by 0.36 Å"}, "saddle": {"its_unstable_mode_moves_most": "H", "hydrogen": [{"nearest_O_Å": 1.386, "next_O_Å": 2.81, "between_those_O_Å": 3.06, "nearest_O's_metals": "In at 2.10 Å (5 O), In at 2.18 Å (6 O), Hf at 2.22 Å (6 O)", "its_metals": "In at 1.97 Å (3 O)", "Bader_charge_e": 0.12}], "atoms_within_3.5_Å_of_the_moving_H_xyz": "H 0.00 0.00 0.00; O 1.06 -0.82 -0.35; In -1.49 1.28 0.21; In 1.91 0.57 -1.68; O -1.41 -2.36 0.58; Hf -0.02 -2.69 -0.85; O 1.26 2.05 1.54; O 0.74 -1.44 2.37; O -0.93 -1.68 -2.28; O 0.19 0.88 -2.88; In 0.93 0.51 2.84; In 2.39 -1.76 1.10", "imaginary_wavenumber_cm⁻¹": 1190}, "end": {"hydrogen_is": "a hydroxyl", "hydrogen": [{"nearest_O_Å": 0.994, "next_O_Å": 2.52, "between_those_O_Å": 2.78, "nearest_O's_metals": "In at 2.15 Å (5 O), In at 2.22 Å (6 O), Hf at 2.32 Å (6 O)", "Bader_charge_e": 0.54}], "trapped_electrons": {"of_the_highest_filled_level": "In with 3 O has 29% (and gains 0.82 e)"}}, "end_over_the_start_eV": {"r²SCAN": 0.14, "HSE06": 0.17, "DD-PBE0": 0.19, "HISS": 0.47, "HSE06, relaxed": 0.17}, "barrier_eV": {"r²SCAN": 0.59, "HSE06": 0.67, "DD-PBE0": 0.68, "HISS": 0.92, "HSE06, relaxed": 0.67}, "barrier's_range_across_methods": {"eV": 0.33, "percent_of_their_mean": 46}, "zero-point_change_eV": -0.08, "rates": {"100 °C": {"prefactor_THz": 270.0, "log10_of_the_rate_per_second": {"r²SCAN": 6.5, "HSE06": 5.3, "DD-PBE0": 5.3, "HISS": 2.1, "HSE06, relaxed": 5.4}, "range_in_decades": 4.4, "H's_rate_over_D's": 3.4}, "250 °C": {"prefactor_THz": 94.0, "log10_of_the_rate_per_second": {"r²SCAN": 8.3, "HSE06": 7.5, "DD-PBE0": 7.5, "HISS": 5.1, "HSE06, relaxed": 7.5}, "range_in_decades": 3.1, "H's_rate_over_D's": 2.1}, "400 °C": {"prefactor_THz": 61.0, "log10_of_the_rate_per_second": {"r²SCAN": 9.4, "HSE06": 8.7, "DD-PBE0": 8.7, "HISS": 6.9, "HSE06, relaxed": 8.8}, "range_in_decades": 2.4, "H's_rate_over_D's": 1.8}}}, {"hop": "from H on metal to a hydroxyl", "saddles_on_the_way": 1, "H_moves_Å": [1.72], "film's_change": {"furthest_move": "In by 0.32 Å"}, "saddle": {"its_unstable_mode_moves_most": "H", "hydrogen": [{"nearest_O_Å": 1.459, "its_metals": "In at 1.83 Å (3 O)", "Bader_charge_e": 0.03}], "atoms_within_3.5_Å_of_the_moving_H_xyz": "H 0.00 0.00 0.00; O 1.06 0.59 0.81; In -1.78 0.18 -0.36; In 0.81 -0.76 2.35; O -1.46 2.21 0.32; O 1.17 -2.27 -1.06; In 1.75 -0.66 -2.19; In 0.49 3.05 0.30; O 2.23 1.29 -1.77; In 3.07 0.96 0.40; O 0.64 -2.68 1.79; O 0.03 -0.33 -3.38; O -3.25 -0.35 1.03; O -0.68 0.06 3.37", "imaginary_wavenumber_cm⁻¹": 1007}, "end": {"hydrogen_is": "a hydroxyl", "hydrogen": [{"nearest_O_Å": 0.988, "next_O_Å": 2.77, "between_those_O_Å": 2.95, "nearest_O's_metals": "In at 2.12 Å (4 O), In at 2.14 Å (6 O)", "Bader_charge_e": 0.52}], "trapped_electrons": {"of_the_highest_filled_level": "In with 3 O has 30% (and gains 0.83 e)"}}, "end_over_the_start_eV": {"r²SCAN": 0.02, "HSE06": 0.0, "DD-PBE0": 0.02, "HISS": 0.2, "HSE06, relaxed": -0.01}, "barrier_eV": {"r²SCAN": 0.6, "HSE06": 0.64, "DD-PBE0": 0.65, "HISS": 0.81, "HSE06, relaxed": 0.64}, "barrier's_range_across_methods": {"eV": 0.21, "percent_of_their_mean": 31}, "zero-point_change_eV": -0.05, "rates": {"100 °C": {"prefactor_THz": 51.0, "log10_of_the_rate_per_second": {"r²SCAN": 5.6, "HSE06": 5.0, "DD-PBE0": 4.9, "HISS": 2.8, "HSE06, relaxed": 5.1}, "range_in_decades": 2.8, "H's_rate_over_D's": 2.6}, "250 °C": {"prefactor_THz": 25.0, "log10_of_the_rate_per_second": {"r²SCAN": 7.6, "HSE06": 7.2, "DD-PBE0": 7.1, "HISS": 5.6, "HSE06, relaxed": 7.3}, "range_in_decades": 2.0, "H's_rate_over_D's": 1.9}, "400 °C": {"prefactor_THz": 18.0, "log10_of_the_rate_per_second": {"r²SCAN": 8.8, "HSE06": 8.4, "DD-PBE0": 8.4, "HISS": 7.2, "HSE06, relaxed": 8.5}, "range_in_decades": 1.6, "H's_rate_over_D's": 1.7}}}]}], "note_on_the_runs": "A run of rough relaxations has up to four, with the time of all and the steps of the longest.", "run_times": ["rough r²SCAN relaxations of a search, in our DFT code, 18 runs (155 atoms): 371 to 1,410 s each on 4 vCPUs (AMD EPYC, Intel Xeon).", "rough r²SCAN bands, with their saddles and descents, in our DFT code, 36 runs (155 atoms): 336 to 5,614 s each on 4 vCPUs (AMD EPYC, Intel Xeon).", "r²SCAN saddle search and single point, in our DFT code, 3 runs (155 atoms): 351 to 404 s each on 8 vCPUs (AMD EPYC, Intel Xeon).", "single points in HSE06, DD-PBE0, HISS, with the search for lower states, in our DFT code, 6 runs (155 atoms): 46 to 65 s each on one H100.", "HSE06 saddle search and single point, in our DFT code, 3 runs (155 atoms): 30 to 39 s each on one H100.", "r²SCAN relaxation and single point, in our DFT code, 3 runs (155 atoms): 301 to 706 s each on 8 vCPUs (AMD EPYC, Intel Xeon).", "HSE06 relaxation and single point, in our DFT code, 3 runs (155 atoms): 26 to 35 s each on one H100.", "the whole cell's rough r²SCAN force constants, by finite differences, in our DFT code, 4 runs (155 atoms): 178 to 205 s each on one H100."]}